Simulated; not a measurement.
{"formula": "Fr2RbScBr6", "space_group": "Fm-3m", "property": "Bader charges", "method": {"name": "r²SCAN+rVV10, with Bader's analysis of the density", "program": "our DFT code", "known_error": "In our tests on over 100 crystals, our DFT code's and VASP's mean charges of an element differed by 0.01 e in the median, and by about 0.3 e at most, in perchlorates, where our DFT code's match a calculation with all the electrons."}, "notes": ["A Bader charge is not an oxidation state: in a salt it's usually smaller, and in an alloy it also counts how the atoms share the space.", "Our own script averages the atoms' charges, and gives any maximum of the density on a bond between two like atoms of a non-metal or metalloid to those atoms.", "The values leave out spin–orbit coupling.", "The remaining notes are on the crystal's structure and ground state.", "Nearly all the compounds of Fr from which the hull is built are copies of like elements' compounds, so a missing competing phase is likelier than usual.", "The gap of a halide in r²SCAN+rVV10 is typically 25 to 35% too narrow, by our tests."], "structure": {"cell": {"a": 11.619}, "sites": [["Fr", "8c", 0.25, 0.25, 0.25], ["Rb", "4a", 0, 0, 0], ["Sc", "4b", 0.5, 0.5, 0.5], ["Br", "24e", 0.2734, 0, 0]], "relaxed_in": "r²SCAN+rVV10", "starting_structure": "a guess, made by putting other elements into another crystal's structure, with its cell estimated from like compounds, by learned potentials and a fit to DFT's volumes"}, "values": {"mean_charges_e": {"Fr": 0.89, "Rb": 0.82, "Sc": 1.94, "Br": -0.76}, "mean_basin_volumes_Å3": {"Fr": 48.5, "Rb": 25.5, "Sc": 10.2, "Br": 42.7}}, "ground_state": {"method": "r²SCAN+rVV10", "program": "our DFT code", "energy_above_hull_meV_per_atom": 24, "magnetic_order": "none"}, "run_times": {"this_property": ["Our DFT code, r²SCAN+rVV10 single point with Bader charges (10 atoms, 5×5×5 k-mesh): 46 s on 4 vCPUs (Intel Xeon)."]}}